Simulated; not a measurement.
{"series": "The 180° wall on (100), with the tetragonal pattern reversed and the polar layers in register, moving so that the threefold oxygens pass through the cations' plane, into the next tetrahedron along c, in HfO₂, on its own relaxed lattice, with a defect at (0, 0, 0) and (−0.25, −0.25, 0.25) of the non-polar parent's cell, in a supercell of 192 sites", "what_changes": "the defect", "about": "These values are gathered from the members' own records, and the series may have further members that aren't given here. A pair of members is compared in the methods that have both. The methods disagree on it if two put it in opposite orders, each by more than any stated margin, and it's otherwise too close to tell if one is within that margin. Signs are counted likewise. A percentage is null where the mean size is within the margin. Agreement between methods doesn't show that they're right.", "quantities": [{"quantity": "the defect's binding energy to the wall, in eV", "methods_and_checks": ["Plane-wave PAW DFT at 0 K in the DFT code. The structures are r²SCAN+rVV10's, and the other methods are single points on those, scaled to their own lattices. No measured binding energy was found. In cells of 1.5 to 2.25 times the area, those of 54 cases in wurtzites changed on average by 7% of their mean size (one more took another form), three in PbTiO₃ by 27% and nine in HfO₂ by 23%."], "members": [{"member": "Al in place of Hf paired with a vacancy of O, with a charge of +1", "note": "From 2 of its places all or part of the flat wall leant or moved, as it relaxed or in the search for lower forms.", "r²SCAN+rVV10": 0.747, "r²SCAN": 0.699, "PBEsol": 0.717, "LDA": 0.765, "HSE06": 0.685}, {"member": "La in place of Hf paired with a vacancy of O, with a charge of +1", "note": "From 2 of its places all or part of the flat wall leant or moved, as it relaxed or in the search for lower forms. At its lowest place the wall is partway through a step. Holding it there costs more for a larger area, so the binding depends on the defects' spacing.", "r²SCAN+rVV10": 1.074, "r²SCAN": 1.119, "PBEsol": 1.018, "LDA": 1.001, "HSE06": 1.182}, {"member": "Y in place of Hf paired with a vacancy of O, with a charge of +1", "note": "At 2 of its places the flat wall was no minimum, and all or part of it moved with no barrier. At its lowest place the wall is partway through a step. Holding it there costs more for a larger area, so the binding depends on the defects' spacing.", "r²SCAN+rVV10": 1.137, "r²SCAN": 1.173, "PBEsol": 1.065, "LDA": 1.051, "HSE06": 1.22}], "agreement": {"margin": 0.02, "all methods": {"on_each_member's_sign": {"agree": 3, "disagree": 0}, "on_each_pair's_order": {"agree": 3, "disagree": 0}}, "r²SCAN against r²SCAN+rVV10": {"on_each_member's_sign": {"agree": 3, "disagree": 0}, "on_each_pair's_order": {"agree": 3, "disagree": 0}, "mean_difference": 0.011, "mean_absolute_difference_as_percent_of_the_mean_size": 4.4, "mean_absolute_difference_in_changes_between_members_as_percent_of_their_mean_size": 23.8}, "PBEsol against r²SCAN+rVV10": {"on_each_member's_sign": {"agree": 3, "disagree": 0}, "on_each_pair's_order": {"agree": 3, "disagree": 0}, "mean_difference": -0.0527, "mean_absolute_difference_as_percent_of_the_mean_size": 5.3, "mean_absolute_difference_in_changes_between_members_as_percent_of_their_mean_size": 10.8}, "LDA against r²SCAN+rVV10": {"on_each_member's_sign": {"agree": 3, "disagree": 0}, "on_each_pair's_order": {"agree": 3, "disagree": 0}, "mean_difference": -0.047, "mean_absolute_difference_as_percent_of_the_mean_size": 6.0, "mean_absolute_difference_in_changes_between_members_as_percent_of_their_mean_size": 26.7}, "HSE06 against r²SCAN+rVV10": {"on_each_member's_sign": {"agree": 3, "disagree": 0}, "on_each_pair's_order": {"agree": 3, "disagree": 0}, "mean_difference": 0.043, "mean_absolute_difference_as_percent_of_the_mean_size": 8.6, "mean_absolute_difference_in_changes_between_members_as_percent_of_their_mean_size": 43.6}}}, {"quantity": "the highest climb to pass the defect, in the harder direction, less the clean wall's barrier, in eV", "methods_and_checks": ["Plane-wave PAW DFT at 0 K in the DFT code. The structures are r²SCAN+rVV10's, and the other methods are single points on those, scaled to their own lattices. These barriers are for a periodic cell, and none has been checked against a measurement. In AlN eight defects' effects on one changed by 100% of their mean size, on average, in a cell of twice the area."], "members": [{"member": "Al in place of Hf paired with a vacancy of O, with a charge of +1", "note": "From 2 of its places all or part of the flat wall leant or moved, as it relaxed or in the search for lower forms. Band 3 has a well on its way. Between its images the highest climbs, upwards and downwards, are 0.68 and 0.08 eV in r²SCAN+rVV10, while the other values count only its top and its ends. Switching carries one part of the defect along, and a wall that leaves it behind wasn't calculated.", "r²SCAN+rVV10": 1.008, "r²SCAN": 0.99, "PBEsol": 0.944, "LDA": 0.955, "HSE06": 0.981}, {"member": "La in place of Hf paired with a vacancy of O, with a charge of +1", "note": "From 2 of its places all or part of the flat wall leant or moved, as it relaxed or in the search for lower forms. At its lowest place the wall is partway through a step. Holding it there costs more for a larger area, so the binding depends on the defects' spacing. Band 2 has a well on its way. Between its images the highest climbs, upwards and downwards, are 0.20 and 1.30 eV in r²SCAN+rVV10, while the other values count only its top and its ends. Switching carries one part of the defect along, and a wall that leaves it behind wasn't calculated.", "r²SCAN+rVV10": 1.206, "r²SCAN": 1.246, "PBEsol": 1.129, "LDA": 1.106, "HSE06": 1.31}, {"member": "Y in place of Hf paired with a vacancy of O, with a charge of +1", "note": "At 2 of its places the flat wall was no minimum, and all or part of it moved with no barrier. At its lowest place the wall is partway through a step. Holding it there costs more for a larger area, so the binding depends on the defects' spacing. Switching carries one part of the defect along, and a wall that leaves it behind wasn't calculated.", "r²SCAN+rVV10": 1.25, "r²SCAN": 1.275, "PBEsol": 1.152, "LDA": 1.135, "HSE06": 1.322}], "agreement": {"margin": 0.02, "all methods": {"on_each_member's_sign": {"agree": 3, "disagree": 0}, "on_each_pair's_order": {"agree": 2, "disagree": 0, "too_close_to_tell": 1}}, "r²SCAN against r²SCAN+rVV10": {"on_each_member's_sign": {"agree": 3, "disagree": 0}, "on_each_pair's_order": {"agree": 3, "disagree": 0}, "mean_difference": 0.0157, "mean_absolute_difference_as_percent_of_the_mean_size": 2.4, "mean_absolute_difference_in_changes_between_members_as_percent_of_their_mean_size": 24.0}, "PBEsol against r²SCAN+rVV10": {"on_each_member's_sign": {"agree": 3, "disagree": 0}, "on_each_pair's_order": {"agree": 3, "disagree": 0}, "mean_difference": -0.0797, "mean_absolute_difference_as_percent_of_the_mean_size": 6.9, "mean_absolute_difference_in_changes_between_members_as_percent_of_their_mean_size": 14.0}, "LDA against r²SCAN+rVV10": {"on_each_member's_sign": {"agree": 3, "disagree": 0}, "on_each_pair's_order": {"agree": 3, "disagree": 0}, "mean_difference": -0.0893, "mean_absolute_difference_as_percent_of_the_mean_size": 7.7, "mean_absolute_difference_in_changes_between_members_as_percent_of_their_mean_size": 25.6}, "HSE06 against r²SCAN+rVV10": {"on_each_member's_sign": {"agree": 3, "disagree": 0}, "on_each_pair's_order": {"agree": 2, "disagree": 0, "too_close_to_tell": 1}, "mean_difference": 0.0497, "mean_absolute_difference_as_percent_of_the_mean_size": 5.9, "mean_absolute_difference_in_changes_between_members_as_percent_of_their_mean_size": 54.1}}}]}